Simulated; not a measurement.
{"formula": "Ca2NbN3", "space_group": "Cmc2_1", "property": "lattice thermal conductivity", "of": {"temperature_K": 300}, "method": {"name": "the phonons' Boltzmann equation with three-phonon, four-phonon and isotope scattering, and wave-like tunnelling between branches, on forces from r²SCAN", "program": "The DFT code, phono3py 4.13 and FourPhonon 1.3, with our own scripts for the force constants", "known_error": "In our test of r²SCAN near 300 K on 44 crystals that are bonded in three dimensions, it lay typically 13% above single crystals' measured values and 50% above polycrystals', and one in ten was off by a factor of 2."}, "notes": ["The conductivity is a mean over directions, for the perfect lattice as it is at 0 K, whether or not that survives to this temperature.", "The force constants were fitted to the forces in 118 randomly displaced supercells, with Born charges found by perturbation theory with r²SCAN.", "The strongest bonds set the cubic forces' share, which says little of a loosely held atom.", "The carriers' medians are weighted by the heat that each mode carries, and that of the free path needn't be the product of the other two. These medians follow whichever modes still carry the heat, so more scattering can raise them.", "Branches are counted from the lowest at each wavevector.", "The phonons' mesh has 770 wavevectors, and a listed mode's share of the heat is that of all its equivalent wavevectors together. The modes nearest Γ also stand for the longer waves that the mesh misses, so their shares, and those of the lowest frequencies, depend on the mesh.", "Tunnelling between branches is in the conductivity, and is left out of the shares of the heat and of the medians.", "The grains' walls are taken to scatter every phonon. The values by axis within one grain include tunnelling.", "The crystal is taken as perfectly ordered, and any mixing of its elements on one kind of site, as in a solid solution, would usually lower the conductivity, and greatly if their masses differ widely.", "An element's sites are numbered in the order in which the structure lists them.", "Wavevectors q are in the reciprocal axes of the conventional cell.", "The remaining notes are on the crystal's structure and ground state.", "The gap in r²SCAN is typically 20 to 30% too narrow, by our tests."], "caution": "The crystal's structure or ground state is in some doubt; see the notes after the results.", "values": {"conductivity_W_per_m_K": 17, "conductivity_by_axis_W_per_m_K": {"a": 13, "b": 15, "c": 22}, "isotopically_pure_conductivity_W_per_m_K": 17, "conductivity_in_100_nm_grains_W_per_m_K": 9.4, "conductivity_by_axis_within_one_100_nm_grain_W_per_m_K": {"a": 7.0, "b": 7.8, "c": 13}, "frequency_below_which_heat_is_carried_in_100_nm_grains_cm-1": {"50%": 107, "90%": 226}, "percent_of_heat_by_the_lowest_three_branches_in_100_nm_grains": 60, "lattice_thermal_diffusivity_mm2_per_s": 8.4, "isochoric_heat_capacity_MJ_per_m3_K": 1.97, "heat_carriers": {"median_free_path_nm": 68, "median_speed_km_per_s": 3.9, "median_lifetime_ps": 15, "percent_of_heat_capacity_that_carries_half_the_heat": 1.4}, "frequency_below_which_heat_is_carried_cm-1": {"50%": 77, "90%": 196}, "percent_of_heat_by_frequency_cm-1": {"0 to 50": 28, "50 to 75": 21, "75 to 100": 16, "100 to 125": 11, "125 to 150": 6, "150 to 175": 5, "175 to 200": 4, "200 to 225": 3, "225 to 250": 2, "over 250": 4}, "percent_of_heat_by_branch": {"1": 18, "2": 35, "3": 22, "4": 5, "5": 3, "6": 2, "7 to 36": 15}, "modes_that_carry_the_most_heat": [{"branch": 2, "at": "q = (0, 1/7, 0)", "equivalent_wavevectors": 2, "frequency_cm-1": 32, "speed_km_per_s": 4.5, "lifetime_ps": 190, "percent_of_heat": 3.0}, {"branch": 2, "at": "q = (0, 0, 1/11)", "equivalent_wavevectors": 2, "frequency_cm-1": 27, "speed_km_per_s": 4.5, "lifetime_ps": 180, "percent_of_heat": 2.2}, {"branch": 1, "at": "q = (0, 0, 1/11)", "equivalent_wavevectors": 2, "frequency_cm-1": 26, "speed_km_per_s": 4.3, "lifetime_ps": 190, "percent_of_heat": 2.1}, {"branch": 2, "at": "q = (1/5, 0, 0)", "equivalent_wavevectors": 2, "frequency_cm-1": 25, "speed_km_per_s": 4.3, "lifetime_ps": 200, "percent_of_heat": 2.1}, {"branch": 2, "at": "q = (1/5, 1/7, 1/11)", "equivalent_wavevectors": 8, "frequency_cm-1": 39, "speed_km_per_s": 3.9, "lifetime_ps": 68, "percent_of_heat": 2.1}, {"branch": 3, "at": "q = (0, 1/7, 0)", "equivalent_wavevectors": 2, "frequency_cm-1": 49, "speed_km_per_s": 6.8, "lifetime_ps": 59, "percent_of_heat": 2.0}, {"branch": 3, "at": "q = (1/5, 1/7, 1/11)", "equivalent_wavevectors": 8, "frequency_cm-1": 75, "speed_km_per_s": 6.6, "lifetime_ps": 23, "percent_of_heat": 1.9}, {"branch": 2, "at": "q = (1/5, 1/7, 0)", "equivalent_wavevectors": 4, "frequency_cm-1": 41, "speed_km_per_s": 4.4, "lifetime_ps": 84, "percent_of_heat": 1.9}], "heat_capacity_weighted_anharmonic_linewidth_percent_of_frequency": 1.2, "cubic_forces_at_classical_thermal_displacements_percent_of_harmonic": 14, "four_phonon_percent_of_heat_carrying_phonons_scattering": 3, "tunnelling_percent_of_conductivity": 2}, "structure": {"cell": {"a": 11.351, "b": 6.727, "c": 5.075}, "sites": [["Ca", "8b", 0.1645, 0.1638, 0], ["Nb", "4a", 0, 0.3402, 0.5336], ["N", "4a", 0, 0.3727, 0.9187], ["N", "8b", 0.1426, 0.191, 0.4792]], "relaxed_in": "r²SCAN", "starting_structure": "a guess, made by putting other elements into a known structure and scaling its cell"}, "ground_state": {"method": "r²SCAN", "program": "dft", "energy_above_hull_meV_per_atom": 0, "magnetic_order": "none"}, "notes_on_the_results": {"notes": ["The conductivity would be 3% higher without four-phonon scattering, and 2% lower in the relaxation-time approximation.", "Our own correction for the longest sound waves, which phono3py's mesh samples poorly, gives 12% of the conductivity.", "By the fitted force constants, the lowest optical mode at Γ is 179 cm⁻¹, with 50% of its kinetic energy on Nb, 35% on Ca and 15% on N (15% on N2); and the lowest mode of the waves that double the cell, at the zone-boundary point q = (1, 0, 0), is 49 cm⁻¹, with 60% of its kinetic energy on Ca, 26% on N (23% on N2) and 14% on Nb. A mode can be low because its atoms are heavy, so these shares needn't show which atom is held most loosely.", "A separate calculation of its harmonic spectrum, by frozen waves, found no imaginary mode at its own wavevectors.", "The remaining notes are on the crystal's structure and ground state.", "The crystal's relaxation moved far from the starting structure."]}, "run_times": {"this_property": ["Drawing of randomly displaced supercells: 1 s on 4 vCPUs (AMD EPYC).", "r²SCAN single point, 98 runs: from 7 s (36 atoms, 4 k-points) to 37 s (60 atoms, 4 k-points) on 4 vCPUs, summing to 31 min.", "r²SCAN single point, 24 runs: from 6 s to 25 s (both of those: 60 atoms, 6 k-points) on 16 vCPUs, summing to 5.0 min.", "r²SCAN DFPT permittivity and Born charges with their ground state (12 atoms, 48 k-points, further k-points of its own for the field's response): 12 s on 16 vCPUs (Intel Xeon).", "phono3py and FourPhonon, phonon Boltzmann transport with three-phonon scattering and randomly sampled four-phonon processes, after a fit of force constants to given forces (12 atoms, 770 three-phonon q-points): 4.5 min on 16 vCPUs (AMD EPYC).", "Together these used 4.7 vCPU-hours."]}}